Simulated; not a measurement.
{"property": "nucleation of a metal on a surface: a small cluster, flat against heaped", "metal": "Ag", "atoms": 3, "substrate": "β-Si₃N₄(10-10) with 4.5 NH₂ and 4.5 NH per nm²", "series": ["Ag clusters on β-Si₃N₄(10-10) with 4.5 NH₂ and 4.5 NH per nm², by the number of atoms", "Clusters of 3 atoms on β-Si₃N₄(10-10) with 4.5 NH₂ and 4.5 NH per nm², by the metal", "Clusters of 3 Ag atoms, by the substrate"], "slab": "The slab was cut from the bulk crystal, with six planes of Si. Its lowest layers are held at the bulk's places, and their cut bonds are capped with H. Its top was annealed with the learned potential PET-MAD-S 1.6, and r²SCAN+rVV10 then chose among several forms. Its cell has 120 atoms.", "method": "Plane-wave PAW DFT, with a dipole correction, a 2×2 k-mesh and 0.03 eV of Gaussian smearing, from which the energies are extrapolated to none. r²SCAN+rVV10 (cutoff 510 eV) chose the structures. PBEsol (510 eV) and rev-vdW-DF2 (510 eV) relaxed those again wherever they give a value, with no wider search. All are on r²SCAN+rVV10's lattice. In the DFT code each final energy had a search for lower electronic states with collinear spins, which doesn't try every magnetic order. There is no spin–orbit, zero-point or thermal term, and no vibrations were calculated. The free atom is in each method's lowest state, which needn't be the real atom's.", "search": "The learned potentials PET-MAD-S v1.6.0 and PET-OMat-S v1.0.0 (with D3) and a third one relaxed 370 random, grown and altered starts, and any that split or came within 4.3 Å of its periodic image was dropped. r²SCAN+rVV10 at 450 eV on a 1×1 k-mesh shifted off Γ began to relax 18 of their low structures, and went on with 8, of which 4 had the full settings. A potential also chose some of the relaxations' steps, but every structure here ends on DFT's own forces (at most 0.06 eV/Å, or 0.08 in the other relaxed methods).", "definitions": "A cluster is heaped if an atom sits on top of others, or stands over 1.2 Å above one and clearly further from the slab, so an upright one counts. Any other is called flat, and can be tilted, puckered or even three-dimensional. Either may be a saddle. One under which a bond of the slab has parted counts apart, as reacted. Reactions, alloying and defects weren't searched for. But for their difference, the energies are of the lower of flat and heaped, and a positive binding is a gain.", "known_errors": "This method missed our own marks against measurements. In r²SCAN+rVV10, dimers' binding on metals had a median error of 47% (0.09 eV; always guessing the measured median gives 34%), too strong in 6 of 14, with the right sign in 10 of 11 changes over 0.1 eV. Lone atoms' binding, nearly all on metals, had a median error of 26% (0.53 eV; always guessing the measured median gives 15%), too strong in 21 of 26, with the right sign in 48 of 62 changes over 0.1 eV. Whether the flat cluster of six is the lower gave the observed wetting in 50 of 59 pairs, and wrongly said 'wets' in 9 and 'does not wet' in 0, while guessing that metals alone are wetted gets 50. No nitride, silica or passivated face was among these. A search of twice the effort from another seed, on 25 random pairs of this sort, ended over 0.1 eV lower for 8 of 129 structures and as much higher for 1 (by at most 1.2 eV, or 11% of that one's binding against free atoms). It found 6 forms that the first hadn't, and missed 3. With a denser mesh (and a metal one layer thicker) or a wider sheet, the binding per atom of 12 clusters of four against free atoms moved by at most 0.09 eV (2%). Heaped less flat moved by at most 0.11 eV (10% of its mean size), but for one case whose new search missed the lowest heap, by 2.0 eV.", "doubts": ["Some of these results are doubtful; see the notes after them."], "energies_eV": {"heaped less flat, for the whole cluster (positive if flat is lower)": {"r²SCAN+rVV10": 0.61, "PBEsol": 0.56, "rev-vdW-DF2": 0.56}, "binding per atom, against lone adatoms": {"r²SCAN+rVV10": 1.08, "PBEsol": 1.17, "rev-vdW-DF2": 1.06}, "binding of the last atom, against a lone adatom": {"r²SCAN+rVV10": 1.07, "PBEsol": 1.11, "rev-vdW-DF2": 0.98}, "energy per atom over the bulk metal": {"r²SCAN+rVV10": 1.37, "PBEsol": 1.37, "rev-vdW-DF2": 1.17}, "binding per atom, against free atoms": {"r²SCAN+rVV10": 1.8, "PBEsol": 1.72, "rev-vdW-DF2": 1.6}}, "agreement_on_the_sign": {"heaped less flat, for the whole cluster (positive if flat is lower)": "all 3 methods agree", "binding per atom, against lone adatoms": "all 3 methods agree"}, "structures_in_r²SCAN+rVV10": {"surface_cell_ang": [[11.56, 0.0], [-1.57, 11.45]], "flat": {"shape": "planar", "raised_atoms": 0, "distances_between_neighbours_ang": [2.65, 2.72, 2.73], "each_atom's_nearest_in_the_slab_ang": ["H 2.62, H 2.83, H 2.95", "N 2.35, H 2.67", "N 2.29, H 2.56, H 2.61"], "heights_over_the_clean_slab's_highest_atom_but_H_ang": [1.12, 0.55, 0.6], "largest_move_of_a_slab_atom_but_H_ang": 0.43, "bader_charge_e": -0.1, "atoms'_Hirshfeld_moments_muB": [0.4, 0.2, 0.1], "moment_of_the_cell_muB": 1.0, "highest_filled_and_lowest_empty_level_on_the_mesh_from_the_vacuum_eV": [-3.45, -2.63], "binding_within_the_cluster_lifted_off_and_frozen_eV": 2.84, "binding_of_that_frozen_cluster_to_the_slab_eV": 2.55, "distance_to_its_periodic_image_ang": 9.0, "atoms_from_its_middle_ang": ["Ag -1.15 1.04 0.37", "Ag 1.46 0.47 -0.21", "Ag -0.32 -1.50 -0.16"], "nearest_slab_atoms_ang": ["N -1.70 -3.25 -0.69", "N 3.01 2.16 -0.71", "H -0.59 0.20 -2.05", "H 1.50 -1.61 -2.04", "H 2.47 2.93 -0.34", "H -2.61 -3.03 -0.30", "H -1.31 -4.12 -0.32", "H 0.15 3.43 -0.40", "H 3.90 2.07 -0.22", "H 4.34 -0.11 -0.38", "H -2.56 1.92 -2.06", "H -3.39 -1.04 -0.24", "N 2.15 1.21 -3.19", "Si -1.76 -3.31 -2.45"]}, "heaped": {"shape": "planar", "raised_atoms": 1, "distances_between_neighbours_ang": [2.59, 2.59], "each_atom's_nearest_in_the_slab_ang": ["N 2.31, H 2.56, H 2.58", "N 2.26", "H 2.94, H 3.00, H 3.18"], "heights_over_the_clean_slab's_highest_atom_but_H_ang": [-0.11, 0.77, 1.62], "largest_move_of_a_slab_atom_but_H_ang": 0.27, "bader_charge_e": -0.11, "atoms'_Hirshfeld_moments_muB": [0.3, 0.3, 0.2], "moment_of_the_cell_muB": 1.0, "highest_filled_and_lowest_empty_level_on_the_mesh_from_the_vacuum_eV": [-3.31, -2.65], "binding_within_the_cluster_lifted_off_and_frozen_eV": 2.77, "binding_of_that_frozen_cluster_to_the_slab_eV": 2.01, "distance_to_its_periodic_image_ang": 8.1, "atoms_from_its_middle_ang": ["Ag -1.04 1.45 -0.87", "Ag 0.41 -1.94 0.01", "Ag 0.63 0.49 0.86"], "nearest_slab_atoms_ang": ["N -0.84 -3.67 -0.72", "N -1.82 2.01 -2.97", "H 0.52 -0.19 -2.06", "H -2.58 2.60 -2.60", "H 1.02 3.09 -0.44", "H -1.77 -3.48 -0.34", "H -0.43 -4.54 -0.37", "H 2.37 -1.84 -2.03", "H -2.37 -1.38 -0.25", "N 0.42 0.05 -3.04", "H 3.20 1.93 -0.34", "Si -0.82 -3.61 -2.46", "Si -0.70 3.16 -3.66", "N 0.92 2.82 -3.21", "H -0.56 4.77 -0.43"]}}, "lone_adatom": {"binding_against_the_free_atom_eV": {"r²SCAN+rVV10": 0.72, "PBEsol": 0.54, "rev-vdW-DF2": 0.54}, "in_r²SCAN+rVV10": {"each_atom's_nearest_in_the_slab_ang": ["N 2.37, H 2.54, H 2.64"], "heights_over_the_clean_slab's_highest_atom_but_H_ang": [0.55], "largest_move_of_a_slab_atom_but_H_ang": 0.1, "bader_charge_e": -0.06, "atoms'_Hirshfeld_moments_muB": [0.7], "moment_of_the_cell_muB": 1.0, "highest_filled_and_lowest_empty_level_on_the_mesh_from_the_vacuum_eV": [-3.68, -2.43]}}, "free_atom's_unpaired_electrons": {"r²SCAN+rVV10": 1.0, "PBEsol": 1.0, "rev-vdW-DF2": 1.0, "HSE06+D3(BJ)": 1.0}, "bulk_metal_cohesive_energy_eV": {"r²SCAN+rVV10": 3.17, "PBEsol": 3.09, "rev-vdW-DF2": 2.77}, "clean_slab_in_r²SCAN+rVV10": {"band_edges_from_the_vacuum_on_a_2x2_mesh_through_Gamma_eV": [-4.8, -0.71]}, "other_runs": "Those of the lone adatom, the clean slab and the other references are in this pair's record of two atoms, and each smaller cluster's in its own.", "notes_on_the_results": {"doubts": ["Under the flat cluster of 2, a slab atom over 4.5 Å away moved by 1.2 Å, so its energy may include a change of the surface itself.", "Under the heaped cluster, a slab atom over 4.5 Å away moved by 1.0 Å, so its energy may include a change of the surface itself."]}, "run_times": ["relaxations with a learned potential, and not DFT, 4 runs (123 atoms): 1 to 19 s each on one shared H100.", "search for a cluster's structures on the learned potential PET-MAD-S v1.6.0 (123 atoms): 1,208 s on 8 vCPUs (AMD EPYC).", "search for a cluster's structures on the learned potential PET-OMat-S v1.0.0 (123 atoms): 1,058 s on 8 vCPUs (AMD EPYC).", "r²SCAN+rVV10 points of a first look at a cluster, in the DFT code, 10 runs (123 atoms): 11 to 34 s each on one H100.", "r²SCAN+rVV10 points of a first look at a cluster (first steps chosen on PET-MAD-S v1.6.0, corrected to them), in the DFT code, 4 runs (123 atoms): 20 to 53 s each on one H100.", "r²SCAN+rVV10 points of a first look at a cluster (first steps chosen on PET-OMat-S v1.0.0, corrected to them), in the DFT code, 4 runs (123 atoms): 18 to 25 s each on one H100.", "r²SCAN+rVV10 points that relax a cluster, in the DFT code, 5 runs (123 atoms): 11 to 16 s each on one H100.", "r²SCAN+rVV10 points that relax a cluster (first steps chosen on PET-OMat-S v1.0.0, corrected to them), in the DFT code, 2 runs (123 atoms): 14 to 43 s each on one H100.", "r²SCAN+rVV10 points that relax a cluster (first steps chosen on PET-MAD-S v1.6.0, corrected to them), in the DFT code (123 atoms): 58 s on one H100.", "r²SCAN+rVV10 points that relax a cluster, with the search for lower states, in the DFT code, 3 runs (123 atoms): 26 to 43 s each on one H100.", "r²SCAN+rVV10 points that relax a cluster, with the search for lower states (first steps chosen on PET-MAD-S v1.6.0, corrected to them), in the DFT code (123 atoms): 39 s on one H100.", "PBEsol points that relax a cluster, with the search for lower states, in the DFT code (123 atoms): 24 s on one H100.", "rev-vdW-DF2 points that relax a cluster, with the search for lower states, in the DFT code (123 atoms): 22 s on one H100.", "r²SCAN+rVV10 single points of a cluster lifted off its slab, with the search for lower states, in the DFT code, 2 runs (3 atoms): 9 to 14 s each on one H100.", "PBEsol points that relax a cluster, with the search for lower states (first steps chosen on PET-MAD-S v1.6.0, corrected to them), in the DFT code (123 atoms): 53 s on one H100.", "rev-vdW-DF2 points that relax a cluster, with the search for lower states (first steps chosen on PET-MAD-S v1.6.0, corrected to them), in the DFT code (123 atoms): 49 s on one H100."]}